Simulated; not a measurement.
{"material": "I-42d MgSiAs₂(001) on C2/m Ga₂O₃(100)", "family": "junctions of semiconductors and insulators", "design": {"substrate": "Ga2O3", "film": "MgSiAs2", "fit": 1}, "method": "One abrupt interface between two stoichiometric slabs in vacuum, at 0 K, with the film strained to the substrate. Indices are on the axes of each space group's standard setting. Each crystal was relaxed beforehand in r²SCAN+rVV10 in VASP. The learned potential PET-MAD ranked its faces and endings, and with D3 chose the arrangement, and but for magnetic metals and some other magnets set the film's thinning and inner displacements and each slab's far face, which DFT holds as they are. r²SCAN+rVV10 in our DFT code (PAW, 480 eV, dipole correction) relaxed up to 6 Å on each side of the interface, and the same atoms of each slab alone, for up to three pairs of endings. The values are those of the pair with the highest work of separation less the cost of its two cuts, which is the potential's less what the bare slabs gain in DFT. Band edges are those of the unstrained bulk crystals in HSE06, plus any spin–orbit shift from r²SCAN in VASP, lined up by the atoms' potentials in each slab's middle, and followed to the interface along any field there.", "check_against_measurements": {"summary": "The valence offsets were compared with published measurements on 103 pairs, whatever face was measured, and the conduction offsets on 40, many of them derived from measured gaps. They were 0.91 and 0.93 eV off (root mean square). Half of the valence offsets were within 0.38 eV, but 19 missed by over 1 eV, and the worst by 3.9 eV. Sorted afterwards, those with a face that is said to be made neutral by a partly filled plane, or with a warning of a field, did no better than predicting no change, and those with a gap of over 6 eV were about 1.2 eV off. The work and the dipole are unchecked. About a fifth of the library was added after this comparison: most of its magnets, ordered alloys and semimetals, every crystal of over 24 atoms, and those with Pr, Nd or a noble gas.", "properties": {"valence offset": {"bar": "missed, with a mean error in a change of 0.92 eV, against a bar of 0.35 and 1.76 for predicting no change", "least_change_taken_as_resolved": "0.95 eV"}, "conduction offset": {"bar": "missed, with a mean error in a change of 0.70 eV, against a bar of 0.35 and 1.42 for predicting no change", "least_change_taken_as_resolved": "0.95 eV"}}}, "known_limit": "Our DFT code often warns that a k-mesh, which is shifted off Γ, lacks the crystal's symmetry. For 107 bulk crystals with that warning, the HSE06 gaps were within 0.1 eV of VASP's. Its effect on the slabs is untested.", "warnings": ["Nothing tests how far the two crystals would react in time, or whether this interface could be grown. Other faces, endings or oxygen contents can give very different values."], "caution": "Some of these results are doubtful; see the notes after them.", "substrate": {"formula": "Ga2O3", "space_group": "C2/m", "lattice_lengths_A": [12.235, 3.04, 5.807], "face": "(100)", "cells_in_the_ending": 1, "outer_planes_before_relaxing": "GaO₂, Ga at 1.0 Å, O₂ at 2.1 Å", "on_the_relaxed_bare_face": "each element's outermost atom lies at a depth of 0.0 Å for O and 0.3 Å for Ga", "hse06_gap_eV": 4.17, "r2scan_rvv10_gap_without_spin_orbit_coupling_eV": 2.97, "spin_orbit_coupling_included": true, "bare_ionisation_energy_eV": 8.14, "bare_electron_affinity_eV": 3.97}, "film": {"formula": "MgSiAs2", "space_group": "I-42d", "lattice_lengths_A": [5.901, 5.901, 10.67], "face": "(001)", "cells_in_the_ending": 1, "outer_planes_before_relaxing": "As, MgSi at 1.3 Å, As₂ at 2.7 Å (the cut goes through a plane of As₂, and leaves it partly filled, with As)", "on_the_relaxed_bare_face": "each element's outermost atom lies at a depth of 0.0 Å for As, 1.3 Å for Mg and 1.6 Å for Si", "note": "The lattice lengths are the unstrained crystal's, and the bare levels the strained film's.", "hse06_gap_eV": 1.76, "r2scan_rvv10_gap_without_spin_orbit_coupling_eV": 1.47, "spin_orbit_coupling_included": true, "bare_ionisation_energy_eV": 5.86, "bare_electron_affinity_eV": 4.11}, "fit": "1 cell of MgSiAs₂(001) on 2 of Ga₂O₃(100), with [100] along [001], in 35.3 Å² and 116 atoms; the film is strained by +3.0% and −1.6% in the plane and −0.8% along its normal", "values": {"valence_offset_eV": 2.74, "conduction_offset_eV": 0.32, "work_of_separation_J_per_m2": 0.75, "shortest_distance_across_A": 2.03, "interface_dipole_eV": 0.46, "alignment": "staggered (type II), with the lower conduction edge in Ga₂O₃ and the higher valence edge in MgSiAs₂"}, "standard_errors": {}, "definitions": {"valence_offset_eV": "The film's valence edge less the substrate's.", "conduction_offset_eV": "The film's conduction edge less the substrate's.", "work_of_separation_J_per_m2": "The energy to part the interface into two relaxed slabs, with the film still strained.", "shortest_distance_across_A": "The shortest distance between an atom of the substrate and one of the film.", "interface_dipole_eV": "How far joining raises the film's levels against the substrate's, from where a common vacuum level puts them."}, "search": ["the learned potential PET-MAD, with D3's dispersion, relaxed 32 placings, and has a work of separation of 0.79 J/m² for this one", "Ga₂O₃ ends, before relaxing and in one cell of its face, in GaO₂, Ga at 1.0 Å, O₂ at 2.1 Å", "MgSiAs₂ ends, before relaxing and in one cell of its face, in As, MgSi at 1.3 Å, As₂ at 2.7 Å (the cut goes through a plane of As₂, and leaves it partly filled, with As)"], "other_endings": [], "bonding": "shortest distance across 2.03 Å (Mg–O, the film's atom first); contacts within 1.17 times their covalent radii and 0.7 Å of both atoms' shortest: Mg–O 2.8 per nm² at 2.03 Å, As–Ga 2.8 per nm² at 2.50 Å", "structure": {"cell_A": [[0.0, 5.807, 0.0], [-6.079, 0.0, 0.0], [0.0, 0.0, 60.48]], "symbols": "O O Ga Ga O O Ga Ga O O O O Ga Ga O O Ga Ga O O O O Ga Ga O O Ga Ga O O O O Ga Ga O O Ga Ga O O O O Ga Ga O O Ga Ga O O O O Ga Ga O O Ga Ga O O O O Ga Ga O O Ga Ga O O O O Ga Ga O O Ga Ga O O As Mg Si As As Mg Si As As Mg Si As As Mg Si As As Mg Si As As Mg Si As As Mg Si As As Mg Si As As Mg Si As", "substrate_atoms": 80, "positions_from_the_learned_potential_A": [[-1.52, 1.22, 6.66], [-1.52, 4.52, 6.68], [-3.04, 5.78, 6.93], [-1.52, 2.87, 7.53], [-3.04, 2.85, 8.6], [-3.04, 5.8, 8.82], [-1.52, 5.77, 9.84], [-0.0, 2.96, 10.55], [-1.52, 4.15, 10.68], [-1.52, 1.57, 10.75], [-3.04, 2.75, 12.57], [-0.0, 0.14, 12.66], [-1.52, 1.35, 12.74], [-3.04, 4.34, 13.54], [-1.52, 4.3, 14.58], [-1.52, 1.48, 14.67], [-3.04, 1.44, 15.71], [-1.52, 4.43, 16.51], [-3.04, 5.64, 16.59], [-3.04, 3.03, 16.68], [-1.52, 4.21, 18.51], [-1.52, 1.6, 18.6], [-3.04, 2.81, 18.68], [-1.52, 5.8, 19.49], [-3.04, 5.76, 20.52], [-3.04, 2.94, 20.61], [-1.52, 2.9, 21.65], [-0.0, 0.08, 22.45], [-1.52, 1.29, 22.53], [-1.52, 4.49, 22.62], [-3.02, 5.67, 24.47], [-0.01, 3.07, 24.55], [-1.51, 4.28, 24.61], [-3.0, 1.46, 25.41], [-1.5, 1.4, 26.5], [-1.5, 4.42, 26.58], [-3.06, 4.45, 27.54], [-1.54, 1.46, 28.45], [-3.09, 2.82, 28.38], [-3.09, 0.2, 28.54], [-4.56, 1.22, 6.66], [-4.56, 4.52, 6.68], [-0.0, 5.78, 6.93], [-4.56, 2.87, 7.53], [-0.0, 2.85, 8.6], [-0.0, 5.8, 8.82], [-4.56, 5.77, 9.84], [-3.04, 2.96, 10.55], [-4.56, 4.15, 10.68], [-4.56, 1.57, 10.75], [-6.08, 2.75, 12.57], [-3.04, 0.14, 12.66], [-4.56, 1.35, 12.74], [-6.08, 4.34, 13.54], [-4.56, 4.3, 14.58], [-4.56, 1.48, 14.67], [-6.08, 1.44, 15.71], [-4.56, 4.43, 16.51], [-6.08, 5.64, 16.59], [-6.08, 3.03, 16.68], [-4.56, 4.21, 18.51], [-4.56, 1.6, 18.6], [-6.08, 2.81, 18.68], [-4.56, 5.8, 19.49], [-6.08, 5.76, 20.52], [-6.08, 2.94, 20.61], [-4.56, 2.9, 21.65], [-3.04, 0.08, 22.45], [-4.56, 1.29, 22.53], [-4.56, 4.49, 22.62], [-0.01, 5.66, 24.45], [-3.03, 3.08, 24.58], [-4.57, 4.27, 24.6], [-0.02, 1.45, 25.38], [-4.57, 1.39, 26.38], [-4.6, 4.44, 26.54], [-6.07, 4.32, 27.62], [-4.5, 1.51, 28.25], [-6.0, 2.67, 28.48], [-6.07, 0.01, 28.8], [-5.32, 3.01, 53.82], [-0.05, 4.99, 52.42], [-3.94, 2.65, 52.16], [-4.71, 0.81, 50.97], [-2.16, 3.83, 51.14], [-0.46, 2.29, 49.79], [-3.4, 5.19, 49.64], [-1.9, 0.65, 48.35], [-4.97, 3.92, 48.4], [-3.42, 2.29, 47.04], [-0.38, 5.19, 47.06], [-1.67, 3.74, 45.73], [-5.18, 0.84, 45.73], [-3.42, 5.19, 44.42], [-0.38, 2.29, 44.4], [-4.94, 3.54, 43.09], [-1.9, 1.04, 43.09], [-0.38, 5.19, 41.75], [-3.42, 2.29, 41.77], [-4.71, 0.84, 40.44], [-2.14, 3.74, 40.44], [-0.38, 2.29, 39.13], [-3.42, 5.19, 39.11], [-1.9, 0.64, 37.8], [-4.94, 3.94, 37.8], [-3.42, 2.29, 36.46], [-0.38, 5.19, 36.48], [-1.74, 3.78, 35.15], [-5.15, 0.84, 35.17], [-3.49, 5.19, 33.7], [-0.39, 2.32, 33.9], [-4.98, 3.45, 32.47], [-1.6, 0.85, 32.5], [-5.87, 5.48, 30.78], [-3.94, 1.58, 31.52], [-2.0, 2.51, 30.7]], "relaxed_positions_A": [[-1.52, 1.22, 6.66], [-1.52, 4.52, 6.68], [-3.04, 5.78, 6.93], [-1.52, 2.87, 7.53], [-3.04, 2.85, 8.6], [-3.04, 5.8, 8.82], [-1.52, 5.77, 9.84], [-0.0, 2.96, 10.55], [-1.52, 4.15, 10.68], [-1.52, 1.57, 10.75], [-3.04, 2.75, 12.57], [0.0, 0.14, 12.66], [-1.52, 1.35, 12.74], [-3.04, 4.34, 13.54], [-1.52, 4.3, 14.58], [-1.52, 1.48, 14.67], [-3.04, 1.44, 15.71], [-1.52, 4.43, 16.51], [-3.04, 5.64, 16.59], [-3.04, 3.03, 16.68], [-1.52, 4.21, 18.51], [-1.52, 1.6, 18.6], [-3.04, 2.81, 18.68], [-1.52, 5.8, 19.49], [-3.04, 5.76, 20.52], [-3.04, 2.94, 20.61], [-1.52, 2.9, 21.65], [0.0, 0.08, 22.45], [-1.52, 1.29, 22.53], [-1.52, 4.49, 22.62], [-3.03, 5.67, 24.45], [-0.01, 3.06, 24.53], [-1.52, 4.28, 24.62], [-3.01, 1.45, 25.43], [-1.51, 1.39, 26.5], [-1.49, 4.41, 26.57], [-3.06, 4.43, 27.53], [-1.58, 1.51, 28.48], [-3.13, 2.79, 28.32], [-3.09, 0.19, 28.51], [-4.56, 1.22, 6.66], [-4.56, 4.52, 6.68], [-0.0, 5.78, 6.93], [-4.56, 2.87, 7.53], [-0.0, 2.85, 8.6], [-0.0, 5.8, 8.82], [-4.56, 5.77, 9.84], [-3.04, 2.96, 10.55], [-4.56, 4.15, 10.68], [-4.56, 1.57, 10.75], [-6.08, 2.75, 12.57], [-3.04, 0.14, 12.66], [-4.56, 1.35, 12.74], [-6.08, 4.34, 13.54], [-4.56, 4.3, 14.58], [-4.56, 1.48, 14.67], [-6.08, 1.44, 15.71], [-4.56, 4.43, 16.51], [-6.08, 5.64, 16.59], [-6.08, 3.03, 16.68], [-4.56, 4.21, 18.51], [-4.56, 1.6, 18.6], [-6.08, 2.81, 18.68], [-4.56, 5.8, 19.49], [-6.08, 5.76, 20.52], [-6.08, 2.94, 20.61], [-4.56, 2.9, 21.65], [-3.04, 0.08, 22.45], [-4.56, 1.29, 22.53], [-4.56, 4.49, 22.62], [-0.02, 5.66, 24.43], [-3.03, 3.07, 24.57], [-4.57, 4.27, 24.61], [-0.04, 1.45, 25.39], [-4.58, 1.38, 26.38], [-4.6, 4.44, 26.52], [-6.06, 4.32, 27.61], [-4.54, 1.46, 28.25], [-6.01, 2.66, 28.44], [-6.01, -0.0, 28.8], [-5.26, 3.07, 53.88], [0.01, 5.04, 52.48], [-3.88, 2.71, 52.21], [-4.65, 0.87, 51.03], [-2.1, 3.88, 51.19], [-0.41, 2.34, 49.84], [-3.34, 5.24, 49.69], [-1.85, 0.7, 48.4], [-4.92, 3.97, 48.46], [-3.37, 2.35, 47.1], [-0.33, 5.25, 47.12], [-1.62, 3.8, 45.79], [-5.12, 0.89, 45.79], [-3.37, 5.25, 44.48], [-0.33, 2.35, 44.46], [-4.89, 3.6, 43.14], [-1.85, 1.1, 43.14], [-0.33, 5.25, 41.81], [-3.37, 2.35, 41.83], [-4.66, 0.89, 40.5], [-2.08, 3.8, 40.5], [-0.33, 2.35, 39.19], [-3.37, 5.25, 39.17], [-1.85, 0.69, 37.85], [-4.89, 4.0, 37.85], [-3.37, 2.35, 36.52], [-0.33, 5.25, 36.54], [-1.67, 3.83, 35.2], [-5.1, 0.89, 35.22], [-3.43, 5.22, 33.76], [-0.33, 2.37, 33.94], [-4.9, 3.47, 32.52], [-1.55, 0.88, 32.51], [-5.83, 5.45, 30.79], [-3.91, 1.6, 31.51], [-1.92, 2.52, 30.74]], "largest_force_eV_per_A": 0.055}, "notes_on_the_results": {"warnings": ["MgSiAs₂'s bare levels, and so the dipole, are those of its partly filled plane, and may be far from a real surface's. So may the line-up, where the crystals hardly bond.", "The joined cell has rearranged, moving an atom of As in MgSiAs₂ by 1.5 Å, and another search could end elsewhere.", "The crystals have begun to react or mix, and the values include that. These atoms have lost at least half of their shortest bonds to their own crystal, and are bonded to the other: 1 As of MgSiAs₂ (from Mg to Ga)."]}, "run_times": ["structure search with the learned potential PET-MAD and D3 (116 atoms): 201 s on 16 vCPUs (AMD EPYC).", "r²SCAN+rVV10 potentials and edges of a bulk crystal in our DFT code, 2 runs (8 to 10 atoms): 6 to 14 s each on 16 vCPUs (AMD EPYC, Intel Xeon).", "HSE06 band edges of a bulk crystal in our DFT code, 2 runs (8 to 10 atoms): 10 to 16 s each on 16 vCPUs (AMD EPYC).", "r²SCAN+rVV10 relaxation of a slab in our DFT code, 3 runs (36 to 116 atoms): 51 to 662 s each on 16 vCPUs (AMD EPYC).", "r²SCAN+rVV10 single point of a slab in our DFT code, 3 runs (36 to 116 atoms): 20 to 136 s each on 16 vCPUs (AMD EPYC)."]}